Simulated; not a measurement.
{"formula": "Ca4V2O9", "space_group": "P-3c1", "property": "surface energy and band edges", "of": {"face": "(1 0 -1 2)", "termination": "half a plane of O, with Ca at 0.42 Å beneath it as cut"}, "method": {"name": "r²SCAN on a slab", "program": "dft"}, "notes": ["The cut leaves half of one plane on each side, and a face that ends in a whole plane can have very different values.", "The cut breaks 12.7 Ca–O (2.21 to 2.51 Å) and 8.5 V–O (1.78 to 2.03 Å) bonds per nm², for the two new faces together.", "The slab is bare and stoichiometric. A learned potential (PET-OMat) chose its cut and starting positions, from which r²SCAN relaxed it, with its middle held.", "The remaining notes are on the crystal's structure and ground state.", "In our tests on thirteen oxides of pentavalent V, the gap in r²SCAN was from 13% narrower than the measured one to 30% wider, and more often wider."], "caution": "Some of these results are doubtful; see the notes after them.", "structure": {"cell": {"a": 5.496, "c": 14.283}, "sites": [["Ca", "4d", "1/3", "2/3", 0.0305], ["Ca", "4d", "1/3", "2/3", 0.3034], ["V", "4c", 0, 0, 0.1477], ["O", "6f", 0.2563, 0, 0.25], ["O", "12g", 0.0434, 0.3079, 0.9093]], "relaxed_in": "r²SCAN", "starting_structure": "a guess, made by putting other elements into a known structure and scaling its cell", "slab": {"atoms": 150, "thickness_A": 19.8, "surface_cell": {"a": 5.5, "b": 17.16, "gamma": 90.0}}}, "values": {"surface_energy_J_per_m2": null, "ionisation_energy_eV": null, "electron_affinity_eV": null}, "ground_state": {"method": "r²SCAN", "program": "dft", "energy_above_hull_meV_per_atom": 125, "magnetic_order": "none"}, "notes_on_the_results": {"notes": ["More than 3.5 Å below the face, neighbouring atoms move 1.1 Å against each other as the slab relaxes, so it may no longer be a piece of this crystal. So its figures are unreliable, and none is given as a value."], "on_the_method": {"known_error": "None applies, since it gives no value."}}, "run_times": {"this_property": ["The learned potential PET-OMat, first guess at the structure, which DFT may not use (30 atoms): 8 s on 4 vCPUs (AMD EPYC).", "The learned potential PET-OMat, screening and relaxations of candidate slabs, 4 runs: from 3.0 min (at most 128 atoms, 1 face) to 11 min (at most 200 atoms, 3 faces) on 16 vCPUs, summing to 28 min.", "r²SCAN relaxation in a fixed cell, 7 runs (cell with vacuum): from 9 s (30 atoms, 9 k-points, 7 steps) to 1.8 min (150 atoms, 3 k-points, 12 steps) on 16 vCPUs, summing to 6.2 min.", "r²SCAN single point, 5 runs (30 atoms): from 13 s (32 k-points) to 35 s (56 k-points) on 4 vCPUs (AMD EPYC), summing to 1.8 min.", "r²SCAN single point, 7 runs (cell with vacuum): from 9 s (60 atoms, 16 k-points) to 2.0 min (150 atoms, 8 k-points) on 16 vCPUs (AMD EPYC), summing to 6.0 min.", "r²SCAN single point with band energies, 3 runs (cell with vacuum): from 21 s (60 atoms, 16 k-points, bands at 14 k-points) to 3.8 min (150 atoms, 8 k-points, bands at 22 k-points) on 16 vCPUs (AMD EPYC), summing to 7.2 min.", "r²SCAN single point with band energies (30 atoms, 36 k-points, bands at 1 k-point): 10 s on 4 vCPUs (AMD EPYC).", "HSE06 single point with band energies (30 atoms, 36 k-points, bands at 1 k-point): 36 s on 16 vCPUs (AMD EPYC).", "HSE06 single point, 2 runs (cell with vacuum): 19 s (30 atoms, 9 k-points) and 86 s (90 atoms, 3 k-points) on 16 vCPUs (AMD EPYC).", "Together these used 13 vCPU-hours.", "These runs were for 4 cuts of its faces together."]}}